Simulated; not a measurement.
{"formula": "Ba2VO4Cl", "space_group": "Pbcm", "property": "orbital make-up of the electronic states", "method": {"name": "r²SCAN, with Löwdin's projections of the states", "program": "our DFT code", "known_error": "In our tests on 61 crystals, our DFT code and VASP agreed within 0.05 eV on a centre and 1 point on a share nine times in ten, but another choice of orbitals often changes a share by 10 to 60% of itself, and typically moves a centre by 0.1 eV, or by 0.3 for an early metal's d and 0.7 for a metal's p."}, "notes": ["Our DFT code projects the states on free atoms' orbitals, made orthogonal by Löwdin's method, and our own script averages over energy, so counts and shares are approximate.", "A shell's centre is the mean energy of the middle 80% of its filled states, over all its element's atoms, and its marks are the means around their 10% and 90% points. Its count includes its share of the bonds, so a formally empty shell has one too.", "What a shell has below the lowest energy that is counted, as in the 2s bands of N, O and F, is left out, so its count can be short.", "Energies are from the valence-band top, and states are counted down to −12 eV, or −17 for Ba 5p. A shell may have gaps between its marks, so its centre is a mean and needn't be a level. Weight in a distant band can pull a mark far out, and the centre too.", "The shares of the highest filled and the lowest empty state are means over any states that are degenerate with them. Those within 0.3 eV can differ, since a flatter band nearby can outweigh that state.", "The rest of the states lies in shells that aren't named, such as most elements' outer s, or in no orbital, as between the atoms. Most metals' empty p shells aren't projected on, so their neighbours' counts and shares take in part of that weight.", "The empty d shell of Ba is projected on for the shares, and not for the counts.", "The d shell of Ba is wide enough to take in part of the neighbours' states, so its weight in the filled states can be too high.", "These states are calculated without spin–orbit coupling, which would split Ba 5p.", "The remaining notes are on the crystal's structure and ground state.", "In our tests on thirteen oxides of pentavalent V, the gap in r²SCAN was from 13% narrower than the measured one to 30% wider, and more often wider."], "values": {"filled_shells": {"Ba 5p": {"electrons_per_atom": 6.0, "centre_eV": -9.94, "lower_mark_eV": -10.1, "upper_mark_eV": -9.2}, "V 3d": {"electrons_per_atom": 3.0, "centre_eV": -2.53, "lower_mark_eV": -2.9, "upper_mark_eV": -2.0}, "O 2p": {"electrons_per_atom": 5.0, "centre_eV": -1.52, "lower_mark_eV": -2.8, "upper_mark_eV": -0.3}, "Cl 3p": {"electrons_per_atom": 5.8, "centre_eV": -0.93, "lower_mark_eV": -1.6, "upper_mark_eV": -0.4}}, "shares_within_0.3_eV_of_the_valence_band_top_percent": {"O 2p": 81, "Cl 3p": 15, "Ba 5d": 2, "the rest": 2}, "shares_within_0.3_eV_of_the_conduction_band_bottom_percent": {"V 3d": 67, "O 2p": 24, "Ba 5d": 5, "the rest": 3}, "shares_of_the_highest_filled_state_percent": {"O 2p": 92, "Cl 3p": 5, "Ba 5d": 1, "the rest": 2}, "shares_of_the_lowest_empty_state_percent": {"V 3d": 68, "O 2p": 20, "Ba 5d": 8, "the rest": 4}}, "structure": {"cell": {"a": 6.871, "b": 7.909, "c": 12.056}, "sites": [["Ba", "4c", 0.126, 0.25, 0], ["Ba", "4d", 0.3694, 0.5375, 0.25], ["V", "4c", 0.6284, 0.25, 0], ["O", "8e", 0.2233, 0.5826, 0.0296], ["O", "8e", 0.48, 0.2218, 0.6132], ["Cl", "4d", -0.0139, 0.3191, 0.25]], "relaxed_in": "r²SCAN", "starting_structure": "a guess, made by putting other elements into another crystal's structure, and relaxing or resizing it with learned potentials"}, "ground_state": {"method": "r²SCAN", "program": "our DFT code", "energy_above_hull_meV_per_atom": 0, "magnetic_order": "none"}, "notes_on_the_results": {"notes": ["The highest energy at which Ba 5p holds most of the states is −9.57 eV, and the next band begins 6.55 eV above that."]}, "run_times": {"this_property": ["Our DFT code, r²SCAN single point with density of states, 2 runs (32 atoms, 48 k-points, 280-point k-mesh for the density of states): 87 s to 1.9 min each on 16 vCPUs (Intel Xeon).", "Of these, the runs added for the analysis of the shells (methods run: r²SCAN) used 30 vCPU-minutes.", "Of these, the runs added for the analysis of the band edges (methods run: r²SCAN) used 23 vCPU-minutes.", "A calculation may also rest on runs that weren't added for it."]}}